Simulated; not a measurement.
{"formula": "Ta2Zn3Al", "space_group": "P6_3/mmc", "property": "Bader charges", "method": {"name": "r²SCAN, with Bader's analysis of the density", "program": "our DFT code", "known_error": "In our tests on over 100 crystals, our DFT code's and VASP's mean charges of an element differed by 0.01 e in the median, and by about 0.3 e at most, in perchlorates, where our DFT code's match a calculation with all the electrons."}, "notes": ["A Bader charge is not an oxidation state: in a salt it's usually smaller, and in an alloy it also counts how the atoms share the space.", "Our own script averages the atoms' charges, and gives any maximum of the density on a bond between two like atoms of a non-metal or metalloid to those atoms.", "Electrons between the atoms, as in an electride, count as an atom's unless the density has a maximum there.", "The values leave out spin–orbit coupling."], "structure": {"cell": {"a": 4.991, "c": 8.192}, "sites": [["Ta", "4f", "1/3", "2/3", 0.0646], ["Zn", "6h", 0.8275, 0.655, 0.25], ["Al", "2a", 0, 0, 0]], "relaxed_in": "r²SCAN", "starting_structure": "a guess, made by putting other elements into another crystal's structure, and relaxing or resizing it with learned potentials"}, "values": {"mean_charges_e": {"Ta": 0.5, "Zn": -0.65, "Al": 0.96}, "mean_basin_volumes_Å3": {"Ta": 17.5, "Zn": 14.5, "Al": 9.7}}, "ground_state": {"method": "r²SCAN", "program": "our DFT code", "energy_above_hull_meV_per_atom": 0, "magnetic_order": "none"}, "run_times": {"this_property": ["Our DFT code, r²SCAN single point with Bader charges (12 atoms, 600 k-points): 44 s on 4 vCPUs (AMD EPYC)."]}}